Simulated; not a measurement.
{"material": "Fmmm Cs₂P₃(111) on F-43m GaSb(100)", "family": "junctions of semiconductors and insulators", "design": {"substrate": "GaSb", "film": "Cs2P3", "fit": 1}, "method": "One abrupt interface between two stoichiometric slabs in vacuum, at 0 K, with the film strained to the substrate. Indices are on the axes of each space group's standard setting. Each crystal was relaxed beforehand in r²SCAN+rVV10 in VASP. The learned potential PET-MAD ranked its faces and endings, and with D3 chose the arrangement, and but for magnetic metals and some other magnets set the film's thinning and inner displacements and each slab's far face, which DFT holds as they are. r²SCAN+rVV10 in our DFT code (PAW, 480 eV, dipole correction) relaxed up to 6 Å on each side of the interface, and the same atoms of each slab alone, for up to three pairs of endings. The values are those of the pair with the highest work of separation less the cost of its two cuts, which is the potential's less what the bare slabs gain in DFT. Band edges are those of the unstrained bulk crystals in HSE06, plus any spin–orbit shift from r²SCAN in VASP, lined up by the atoms' potentials in each slab's middle, and followed to the interface along any field there.", "check_against_measurements": {"summary": "The valence offsets were compared with published measurements on 103 pairs, whatever face was measured, and the conduction offsets on 40, many of them derived from measured gaps. They were 0.91 and 0.93 eV off (root mean square). Half of the valence offsets were within 0.38 eV, but 19 missed by over 1 eV, and the worst by 3.9 eV. Sorted afterwards, those with a face that is said to be made neutral by a partly filled plane, or with a warning of a field, did no better than predicting no change, and those with a gap of over 6 eV were about 1.2 eV off. The work and the dipole are unchecked. About a fifth of the library was added after this comparison: most of its magnets, ordered alloys and semimetals, every crystal of over 24 atoms, and those with Pr, Nd or a noble gas.", "properties": {"valence offset": {"bar": "missed, with a mean error in a change of 0.92 eV, against a bar of 0.35 and 1.76 for predicting no change", "least_change_taken_as_resolved": "0.95 eV"}, "conduction offset": {"bar": "missed, with a mean error in a change of 0.70 eV, against a bar of 0.35 and 1.42 for predicting no change", "least_change_taken_as_resolved": "0.95 eV"}}}, "known_limit": "Our DFT code often warns that a k-mesh, which is shifted off Γ, lacks the crystal's symmetry. For 107 bulk crystals with that warning, the HSE06 gaps were within 0.1 eV of VASP's. Its effect on the slabs is untested.", "warnings": ["Nothing tests how far the two crystals would react in time, or whether this interface could be grown. Other faces, endings or oxygen contents can give very different values."], "caution": "Some of these results are doubtful; see the notes after them.", "substrate": {"formula": "GaSb", "space_group": "F-43m", "lattice_lengths_A": [6.11, 6.11, 6.11], "face": "(100)", "cells_in_the_ending": 2, "outer_planes_before_relaxing": "Sb, Ga₂ at 1.5 Å", "on_the_relaxed_bare_face": "each element's outermost atom lies at a depth of 0.0 Å for Sb and 1.8 Å for Ga", "hse06_gap_eV": 0.61, "r2scan_rvv10_gap_without_spin_orbit_coupling_eV": 0.49, "spin_orbit_coupling_included": true, "bare_ionisation_energy_eV": 5.0, "bare_electron_affinity_eV": 4.38}, "film": {"formula": "Cs2P3", "space_group": "Fmmm", "lattice_lengths_A": [9.42, 9.976, 14.971], "face": "(111)", "cells_in_the_ending": 1, "outer_planes_before_relaxing": "Cs₂P, P₂ at 1.0 Å, P₂ at 2.6 Å", "on_the_relaxed_bare_face": "each element's outermost atom lies at a depth of 0.0 Å for Cs and 0.1 Å for P", "note": "The lattice lengths are the unstrained crystal's, and the bare levels the strained film's.", "hse06_gap_eV": 1.39, "r2scan_rvv10_gap_without_spin_orbit_coupling_eV": 1.02, "spin_orbit_coupling_included": true, "bare_ionisation_energy_eV": 2.67, "bare_electron_affinity_eV": 1.28}, "fit": "2 cells of Cs₂P₃(111) on 6 of GaSb(100), with [10-1] along [01-1], in 112.0 Å² and 176 atoms; the film is strained by +2.6% and −3.3% in the plane and +0.5% along its normal", "values": {"valence_offset_eV": 0.09, "conduction_offset_eV": 0.86, "work_of_separation_J_per_m2": 0.34, "shortest_distance_across_A": 2.61, "interface_dipole_eV": -2.24, "alignment": "between types I and II, as the two valence edges are nearly level"}, "standard_errors": {}, "definitions": {"valence_offset_eV": "The film's valence edge less the substrate's.", "conduction_offset_eV": "The film's conduction edge less the substrate's.", "work_of_separation_J_per_m2": "The energy to part the interface into two relaxed slabs, with the film still strained.", "shortest_distance_across_A": "The shortest distance between an atom of the substrate and one of the film.", "interface_dipole_eV": "How far joining raises the film's levels against the substrate's, from where a common vacuum level puts them."}, "search": ["the learned potential PET-MAD, with D3's dispersion, relaxed 32 placings of 2 pairs of endings, and has a work of separation of 0.42 J/m² for this one", "GaSb(100) is made neutral by a partly filled outer plane, and ends, before relaxing and in 2 cells of its face, in Sb, Ga₂ at 1.5 Å", "Cs₂P₃ ends, before relaxing and in one cell of its face, in Cs₂P, P₂ at 1.0 Å, P₂ at 2.6 Å"], "other_endings": [], "bonding": "shortest distance across 2.61 Å (P–Sb, the film's atom first); contacts within 1.17 times their covalent radii and 0.7 Å of both atoms' shortest: P–Sb 0.9 per nm² at 2.61 Å, Cs–Sb 3.6 per nm² at 3.61–4.02 Å", "structure": {"cell_A": [[0.0, 8.64, 0.0], [-12.961, -4.32, 0.0], [0.0, 0.0, 64.0]], "symbols": "Sb Ga Ga Sb Sb Ga Ga Sb Sb Ga Ga Sb Sb Ga Ga Sb Sb Ga Ga Sb Sb Ga Ga Sb Sb Ga Ga Sb Sb Ga Ga Sb Sb Ga Ga Sb Sb Ga Ga Sb Sb Ga Ga Sb Sb Ga Ga Sb Sb Ga Ga Sb Sb Ga Ga Sb Sb Ga Ga Sb Sb Ga Ga Sb Sb Ga Ga Sb Sb Ga Ga Sb Sb Ga Ga Sb Sb Ga Ga Sb Sb Ga Ga Sb Sb Ga Ga Sb Sb Ga Ga Sb Sb Ga Ga Sb Cs P Cs P P P P Cs P Cs Cs P Cs P P P P Cs P Cs Cs P Cs P P P P Cs P Cs Cs P Cs P P P P Cs P Cs Cs P Cs P P P P Cs P Cs Cs P Cs P P P P Cs P Cs Cs P Cs P P P P Cs P Cs Cs P Cs P P P P Cs P Cs", "substrate_atoms": 96, "positions_from_the_learned_potential_A": [[-6.57, 4.32, 6.78], [-10.8, -1.59, 8.77], [-10.79, 1.58, 8.77], [-8.64, 2.16, 10.19], [-8.64, -2.15, 10.19], [-8.62, 0.0, 11.75], [-8.66, 4.33, 11.73], [-6.48, 4.32, 13.27], [-10.8, 4.32, 13.27], [-6.48, 2.16, 14.8], [-6.48, 6.48, 14.8], [-8.64, 2.16, 16.33], [-8.64, -2.16, 16.33], [0.0, 0.0, 17.86], [-8.64, 4.32, 17.86], [-6.48, 4.32, 19.38], [-10.8, 4.32, 19.38], [-6.48, 2.16, 20.91], [-10.8, 2.16, 20.91], [-8.64, 2.16, 22.44], [-8.64, -2.16, 22.44], [0.0, 0.0, 23.97], [-8.64, 4.32, 23.97], [-6.48, 4.32, 25.49], [-10.8, 4.32, 25.49], [-10.82, -2.14, 27.02], [-10.77, 2.13, 27.04], [-8.63, 2.15, 28.66], [-8.67, -2.18, 28.59], [-8.05, -0.05, 30.02], [-9.29, 4.32, 30.03], [-10.87, 4.3, 32.05], [-10.89, 0.0, 6.78], [-2.16, 7.05, 8.77], [-2.15, 1.58, 8.77], [-12.96, -2.16, 10.19], [-12.96, 2.17, 10.19], [-12.94, 4.32, 11.75], [-0.02, 4.33, 11.73], [-10.8, -0.0, 13.27], [-2.16, 4.32, 13.27], [-10.8, -2.16, 14.8], [-10.8, 2.16, 14.8], [-0.0, 2.16, 16.33], [-0.0, 6.48, 16.33], [-4.32, 4.32, 17.86], [0.0, 4.32, 17.86], [-10.8, -0.0, 19.38], [-2.16, 4.32, 19.38], [-10.8, -2.16, 20.91], [-2.16, 2.16, 20.91], [0.0, 2.16, 22.44], [-0.0, 6.48, 22.44], [-4.32, 4.32, 23.97], [0.0, 4.32, 23.97], [-10.8, 0.0, 25.49], [-2.16, 4.32, 25.49], [-2.11, 6.5, 26.99], [-2.15, 2.14, 27.02], [-0.01, 2.2, 28.6], [-12.93, 2.19, 28.59], [-12.38, 4.36, 29.99], [-0.63, 4.36, 29.99], [-2.31, 4.51, 31.91], [-2.25, 0.0, 6.78], [-6.48, 2.73, 8.77], [-6.47, 5.9, 8.77], [-4.32, 6.48, 10.19], [-4.32, 2.17, 10.19], [-4.3, 4.32, 11.75], [-4.34, 0.01, 11.73], [-2.16, 0.0, 13.27], [-6.48, 0.0, 13.27], [-2.16, 6.48, 14.8], [-2.16, 2.16, 14.8], [-4.32, 6.48, 16.33], [-4.32, 2.16, 16.33], [-8.64, 0.0, 17.86], [-4.32, 0.0, 17.86], [-2.16, -0.0, 19.38], [-6.48, -0.0, 19.38], [-2.16, 6.48, 20.91], [-6.48, 6.48, 20.91], [-4.32, 6.48, 22.44], [-4.32, 2.16, 22.44], [-8.64, 0.0, 23.97], [-4.32, 0.0, 23.97], [-2.16, 0.0, 25.49], [-6.48, 0.0, 25.49], [-6.51, 2.18, 27.03], [-6.52, 6.46, 27.0], [-4.31, 6.47, 28.46], [-4.33, 2.16, 28.56], [-3.84, 4.36, 29.92], [-4.8, -0.06, 29.89], [-6.33, -0.38, 31.88], [-9.82, 2.26, 57.22], [-6.26, 2.29, 57.05], [-9.6, -1.95, 56.83], [-6.91, 0.45, 56.2], [-6.95, 4.15, 56.25], [-8.28, 0.46, 54.55], [-8.27, 4.17, 54.55], [-12.04, 4.43, 53.79], [-8.99, 2.32, 53.73], [-11.86, 0.14, 53.54], [-8.35, -0.05, 50.93], [-11.23, -2.24, 50.79], [-8.12, 4.26, 50.7], [-11.89, 4.52, 50.02], [-11.92, -0.41, 49.92], [-6.74, -1.99, 48.34], [-6.78, 1.72, 48.24], [-10.56, 1.97, 47.56], [-7.45, -0.16, 47.47], [-10.32, -2.36, 47.33], [-6.92, 6.08, 44.68], [-9.8, 3.88, 44.54], [-6.69, 1.74, 44.44], [-10.46, 2.0, 43.76], [-10.49, -2.93, 43.66], [-11.8, 1.97, 42.08], [-11.83, -2.95, 41.98], [-9.13, -0.54, 41.3], [-6.02, 5.96, 41.21], [-8.9, 3.77, 41.07], [-11.95, 1.42, 38.49], [-8.32, 1.46, 38.31], [-11.7, -2.88, 38.15], [-8.94, -0.4, 37.49], [-9.03, 3.3, 37.46], [-10.26, -0.39, 35.82], [-10.45, 3.28, 35.86], [-7.94, 5.69, 34.34], [-11.07, 1.42, 35.04], [-7.48, 1.64, 34.69], [-3.34, 4.42, 57.22], [-12.74, 0.13, 57.05], [-3.12, 0.21, 56.83], [-0.43, 2.61, 56.2], [-0.47, 6.31, 56.25], [-1.8, 2.62, 54.55], [-1.79, 6.33, 54.55], [-5.56, 6.59, 53.79], [-2.51, 4.48, 53.73], [-5.38, 2.3, 53.54], [-1.87, 2.11, 50.93], [-4.75, -0.08, 50.79], [-1.64, 6.42, 50.7], [-5.41, 6.68, 50.02], [-5.44, 1.75, 49.92], [-0.26, 0.17, 48.34], [-0.3, 3.88, 48.24], [-4.08, 4.13, 47.56], [-0.97, 2.0, 47.47], [-3.84, -0.2, 47.33], [-0.44, 8.24, 44.68], [-3.32, 6.04, 44.54], [-0.21, 3.9, 44.44], [-3.98, 4.16, 43.76], [-4.01, -0.77, 43.66], [-5.32, 4.13, 42.08], [-5.35, -0.79, 41.98], [-2.65, 1.62, 41.3], [-12.5, 3.8, 41.21], [-2.42, 5.93, 41.07], [-5.44, 3.62, 38.41], [-1.84, 3.52, 38.3], [-5.24, -0.76, 38.04], [-2.52, 1.66, 37.5], [-2.39, 5.36, 37.36], [-3.81, 1.69, 35.78], [-3.81, 5.36, 35.79], [-1.43, 7.63, 34.11], [-4.42, 3.53, 34.92], [-0.66, 3.18, 34.78]], "relaxed_positions_A": [[-6.57, 4.32, 6.78], [-10.8, -1.59, 8.77], [-10.79, 1.58, 8.77], [-8.64, 2.16, 10.19], [-8.64, -2.15, 10.19], [-8.62, 0.0, 11.75], [-8.66, 4.33, 11.73], [-6.48, 4.32, 13.27], [-10.8, 4.32, 13.27], [-6.48, 2.16, 14.8], [-6.48, 6.48, 14.8], [-8.64, 2.16, 16.33], [-8.64, -2.16, 16.33], [0.0, 0.0, 17.86], [-8.64, 4.32, 17.86], [-6.48, 4.32, 19.38], [-10.8, 4.32, 19.38], [-6.48, 2.16, 20.91], [-10.8, 2.16, 20.91], [-8.64, 2.16, 22.44], [-8.64, -2.16, 22.44], [0.0, 0.0, 23.97], [-8.64, 4.32, 23.97], [-6.48, 4.32, 25.49], [-10.8, 4.32, 25.49], [-10.88, -2.14, 27.05], [-10.82, 2.13, 27.06], [-8.63, 2.18, 28.62], [-8.68, -2.14, 28.54], [-8.11, -0.02, 30.01], [-9.19, 4.37, 30.0], [-10.69, 4.52, 32.06], [-10.89, 0.0, 6.78], [-2.16, 7.05, 8.77], [-2.15, 1.58, 8.77], [-12.96, -2.16, 10.19], [-12.96, 2.17, 10.19], [-12.94, 4.32, 11.75], [-0.02, 4.33, 11.73], [-10.8, 0.0, 13.27], [-2.16, 4.32, 13.27], [-10.8, -2.16, 14.8], [-10.8, 2.16, 14.8], [0.0, 2.16, 16.33], [0.0, 6.48, 16.33], [-4.32, 4.32, 17.86], [0.0, 4.32, 17.86], [-10.8, 0.0, 19.38], [-2.16, 4.32, 19.38], [-10.8, -2.16, 20.91], [-2.16, 2.16, 20.91], [0.0, 2.16, 22.44], [0.0, 6.48, 22.44], [-4.32, 4.32, 23.97], [0.0, 4.32, 23.97], [-10.8, 0.0, 25.49], [-2.16, 4.32, 25.49], [-2.03, 6.51, 27.0], [-2.12, 2.12, 27.02], [-0.06, 2.17, 28.69], [-12.93, 2.1, 28.68], [-12.13, 4.31, 29.89], [-1.3, 4.31, 29.75], [-2.77, 4.99, 32.16], [-2.25, 0.0, 6.78], [-6.48, 2.73, 8.77], [-6.47, 5.9, 8.77], [-4.32, 6.48, 10.19], [-4.32, 2.17, 10.19], [-4.3, 4.32, 11.75], [-4.34, 0.01, 11.73], [-2.16, 0.0, 13.27], [-6.48, 0.0, 13.27], [-2.16, 6.48, 14.8], [-2.16, 2.16, 14.8], [-4.32, 6.48, 16.33], [-4.32, 2.16, 16.33], [-8.64, 0.0, 17.86], [-4.32, 0.0, 17.86], [-2.16, 0.0, 19.38], [-6.48, 0.0, 19.38], [-2.16, 6.48, 20.91], [-6.48, 6.48, 20.91], [-4.32, 6.48, 22.44], [-4.32, 2.16, 22.44], [-8.64, 0.0, 23.97], [-4.32, 0.0, 23.97], [-2.16, 0.0, 25.49], [-6.48, 0.0, 25.49], [-6.5, 2.17, 27.03], [-6.5, 6.48, 27.02], [-4.25, 6.45, 28.41], [-4.31, 2.16, 28.53], [-3.86, 4.34, 29.91], [-4.7, -0.06, 29.86], [-6.32, -0.91, 31.59], [-9.35, 2.47, 56.62], [-5.79, 2.49, 56.46], [-9.13, -1.74, 56.24], [-6.44, 0.65, 55.61], [-6.48, 4.35, 55.66], [-7.82, 0.66, 53.95], [-7.8, 4.38, 53.96], [-11.57, 4.63, 53.2], [-8.52, 2.52, 53.14], [-11.39, 0.34, 52.95], [-7.88, 0.16, 50.34], [-10.76, -2.04, 50.2], [-7.65, 4.46, 50.11], [-11.42, 4.72, 49.43], [-11.45, -0.21, 49.33], [-6.27, -1.79, 47.74], [-6.31, 1.93, 47.65], [-10.09, 2.18, 46.97], [-6.98, 0.04, 46.88], [-9.85, -2.15, 46.73], [-6.45, 6.28, 44.08], [-9.33, 4.09, 43.94], [-6.22, 1.95, 43.85], [-9.99, 2.21, 43.17], [-10.02, -2.72, 43.07], [-11.33, 2.18, 41.48], [-11.36, -2.75, 41.39], [-8.66, -0.34, 40.71], [-5.55, 6.17, 40.62], [-8.43, 3.98, 40.47], [-11.45, 1.51, 37.94], [-7.86, 1.64, 37.73], [-11.32, -2.74, 37.61], [-8.45, -0.27, 36.92], [-8.64, 3.46, 36.87], [-9.89, -0.29, 35.34], [-10.17, 3.38, 35.34], [-7.63, 5.79, 34.33], [-10.64, 1.49, 34.43], [-7.14, 1.79, 34.11], [-2.87, 4.63, 56.62], [-12.27, 0.33, 56.46], [-2.65, 0.42, 56.24], [0.04, 2.81, 55.61], [-0.0, 6.51, 55.66], [-1.33, 2.82, 53.95], [-1.32, 6.54, 53.96], [-5.09, 6.79, 53.2], [-2.04, 4.69, 53.14], [-4.91, 2.5, 52.95], [-1.4, 2.32, 50.34], [-4.28, 0.12, 50.2], [-1.17, 6.62, 50.11], [-4.94, 6.88, 49.43], [-4.97, 1.95, 49.33], [0.21, 0.37, 47.74], [0.17, 4.09, 47.65], [-3.61, 4.34, 46.97], [-0.5, 2.2, 46.88], [-3.37, 0.01, 46.73], [0.03, 8.44, 44.08], [-2.85, 6.25, 43.94], [0.26, 4.11, 43.85], [-3.51, 4.37, 43.17], [-3.54, -0.56, 43.07], [-4.85, 4.34, 41.48], [-4.88, -0.59, 41.39], [-2.18, 1.82, 40.71], [-12.03, 4.01, 40.62], [-1.95, 6.14, 40.47], [-5.01, 3.78, 37.79], [-1.44, 3.68, 37.62], [-4.81, -0.47, 37.51], [-2.01, 1.87, 36.65], [-1.99, 5.57, 36.82], [-3.37, 1.95, 34.95], [-3.5, 5.71, 35.32], [-0.92, 7.8, 33.99], [-3.97, 3.89, 34.2], [-0.04, 3.21, 33.95]], "largest_force_eV_per_A": 0.057}, "notes_on_the_results": {"warnings": ["Alone, the slab of GaSb has states deep in its gap, as a face that isn't fully reconstructed does. Its bare levels, the dipole and the work may therefore be far from a real surface's, and so may the line-up where the crystals hardly bond.", "The joined cell has rearranged, moving an atom of Ga in GaSb by 1.3 Å, and another search could end elsewhere."]}, "run_times": ["structure search with the learned potential PET-MAD and D3 (176 atoms): 370 s on 16 vCPUs (AMD EPYC).", "r²SCAN+rVV10 potentials and edges of a bulk crystal in our DFT code, 2 runs (2 to 10 atoms): 4 to 7 s each on 16 vCPUs (AMD EPYC).", "HSE06 band edges of a bulk crystal in our DFT code, 2 runs (2 to 10 atoms): 8 to 12 s each on 16 vCPUs (AMD EPYC, Intel Xeon).", "r²SCAN+rVV10 relaxation of a slab in our DFT code, 4 runs (80 to 176 atoms): 45 to 2,042 s each on 16 vCPUs (AMD EPYC).", "r²SCAN+rVV10 single point of a slab in our DFT code, 3 runs (80 to 176 atoms): 32 to 422 s each on 16 vCPUs (AMD EPYC, Intel Xeon)."]}